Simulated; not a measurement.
{"material": "P-3m1 Mg₃Sb₂(10-11) on I4/mmm Ba₂HfS₄(110)", "family": "junctions of semiconductors and insulators", "design": {"substrate": "Ba2HfS4", "film": "Mg3Sb2", "fit": 1}, "method": "One abrupt interface between two stoichiometric slabs in vacuum, at 0 K, with the film strained to the substrate. Indices are on the axes of each space group's standard setting. Each crystal was relaxed beforehand in r²SCAN+rVV10 in VASP. The learned potential PET-MAD ranked its faces and endings, and with D3 chose the arrangement, and but for magnetic metals and some other magnets set the film's thinning and inner displacements and each slab's far face, which DFT holds as they are. r²SCAN+rVV10 in our DFT code (PAW, 480 eV, dipole correction) relaxed up to 6 Å on each side of the interface, and the same atoms of each slab alone, for up to three pairs of endings. The values are those of the pair with the highest work of separation less the cost of its two cuts, which is the potential's less what the bare slabs gain in DFT. Band edges are those of the unstrained bulk crystals in HSE06, plus any spin–orbit shift from r²SCAN in VASP, lined up by the atoms' potentials in each slab's middle, and followed to the interface along any field there.", "check_against_measurements": {"summary": "The valence offsets were compared with published measurements on 103 pairs, whatever face was measured, and the conduction offsets on 40, many of them derived from measured gaps. They were 0.91 and 0.93 eV off (root mean square). Half of the valence offsets were within 0.38 eV, but 19 missed by over 1 eV, and the worst by 3.9 eV. Sorted afterwards, those with a face that is said to be made neutral by a partly filled plane, or with a warning of a field, did no better than predicting no change, and those with a gap of over 6 eV were about 1.2 eV off. The work and the dipole are unchecked. About a fifth of the library was added after this comparison: most of its magnets, ordered alloys and semimetals, every crystal of over 24 atoms, and those with Pr, Nd or a noble gas.", "properties": {"valence offset": {"bar": "missed, with a mean error in a change of 0.92 eV, against a bar of 0.35 and 1.76 for predicting no change", "least_change_taken_as_resolved": "0.95 eV"}, "conduction offset": {"bar": "missed, with a mean error in a change of 0.70 eV, against a bar of 0.35 and 1.42 for predicting no change", "least_change_taken_as_resolved": "0.95 eV"}}}, "known_limit": "Our DFT code often warns that a k-mesh, which is shifted off Γ, lacks the crystal's symmetry. For 107 bulk crystals with that warning, the HSE06 gaps were within 0.1 eV of VASP's. Its effect on the slabs is untested.", "warnings": ["Nothing tests how far the two crystals would react in time, or whether this interface could be grown. Other faces, endings or oxygen contents can give very different values."], "caution": "Some of these results are doubtful; see the notes after them.", "substrate": {"formula": "Ba2HfS4", "space_group": "I4/mmm", "lattice_lengths_A": [4.922, 4.922, 15.737], "face": "(110)", "cells_in_the_ending": 1, "outer_planes_before_relaxing": "S, Ba₂HfS₂ at 1.7 Å (the cut goes through a plane of S₂, and leaves it partly filled, with S)", "on_the_relaxed_bare_face": "each element's outermost atom lies at a depth of 0.0 Å for S, 1.5 Å for Hf and 1.7 Å for Ba", "hse06_gap_eV": 1.62, "r2scan_rvv10_gap_without_spin_orbit_coupling_eV": 1.15, "spin_orbit_coupling_included": true, "bare_ionisation_energy_eV": 6.26, "bare_electron_affinity_eV": 4.64}, "film": {"formula": "Mg3Sb2", "space_group": "P-3m1", "lattice_lengths_A": [4.559, 4.559, 7.203], "face": "(10-11)", "cells_in_the_ending": 1, "outer_planes_before_relaxing": "Mg, Sb at 0.7 Å, Mg at 1.0 Å, Sb at 1.4 Å", "on_the_relaxed_bare_face": "each element's outermost atom lies at a depth of 0.0 Å for Mg and 0.5 Å for Sb", "note": "The lattice lengths are the unstrained crystal's, and the bare levels the strained film's.", "hse06_gap_eV": 0.52, "r2scan_rvv10_gap_without_spin_orbit_coupling_eV": 0.54, "spin_orbit_coupling_included": true, "bare_ionisation_energy_eV": 3.64, "bare_electron_affinity_eV": 3.12}, "fit": "3 cells of Mg₃Sb₂(10-11) on 2 of Ba₂HfS₄(110), with [2-1-1-3] along [1-1-1], in 109.5 Å² and 203 atoms; the film is strained by +2.3% and −4.7% in the plane and +2.3% along its normal", "values": {"valence_offset_eV": 2.07, "conduction_offset_eV": 0.97, "work_of_separation_J_per_m2": 0.83, "shortest_distance_across_A": 2.39, "interface_dipole_eV": -0.55, "alignment": "a broken gap (type III), with the lower conduction edge in Ba₂HfS₄ and the higher valence edge in Mg₃Sb₂"}, "standard_errors": {"valence_offset_eV": 0.2, "conduction_offset_eV": 0.2, "interface_dipole_eV": 0.2}, "definitions": {"valence_offset_eV": "The film's valence edge less the substrate's.", "conduction_offset_eV": "The film's conduction edge less the substrate's.", "work_of_separation_J_per_m2": "The energy to part the interface into two relaxed slabs, with the film still strained.", "shortest_distance_across_A": "The shortest distance between an atom of the substrate and one of the film.", "interface_dipole_eV": "How far joining raises the film's levels against the substrate's, from where a common vacuum level puts them.", "standard_errors": "Rough allowances for tied endings, a field in a slab, charge in r²SCAN's bands or a semimetal's gap on the k-mesh. They aren't statistical, and leave out the method's own error."}, "search": ["the learned potential PET-MAD, with D3's dispersion, relaxed 32 placings, and has a work of separation of 0.95 J/m² for this one", "Ba₂HfS₄ ends, before relaxing and in one cell of its face, in S, Ba₂HfS₂ at 1.7 Å (the cut goes through a plane of S₂, and leaves it partly filled, with S)", "Mg₃Sb₂ ends, before relaxing and in one cell of its face, in Mg, Sb at 0.7 Å, Mg at 1.0 Å, Sb at 1.4 Å"], "other_endings": [], "bonding": "shortest distance across 2.39 Å (Mg–S, the film's atom first); contacts within 1.17 times their covalent radii and 0.7 Å of both atoms' shortest: Mg–S 5.5 per nm² at 2.39–2.60 Å, Sb–Hf 1.8 per nm² at 2.98–3.10 Å, Sb–Ba 1.8 per nm² at 3.56–3.66 Å", "structure": {"cell_A": [[3.48, 7.869, 0.0], [-10.441, 7.869, 0.0], [0.0, 0.0, 61.44]], "symbols": "S Ba Ba Hf S S S S Ba Ba Hf S S S S Ba Ba Hf S S S S Ba Ba Hf S S S S Ba Ba Hf S S S S Ba Ba Hf S S S S Ba Ba Hf S S S S Ba Ba Hf S S S S Ba Ba Hf S S S S Ba Ba Hf S S S S Ba Ba Hf S S S S Ba Ba Hf S S S S Ba Ba Hf S S S S Ba Ba Hf S S S Mg Sb Mg Sb Mg Mg Sb Mg Sb Mg Mg Sb Mg Sb Mg Mg Sb Mg Sb Mg Mg Sb Mg Sb Mg Mg Sb Mg Sb Mg Mg Sb Mg Sb Mg Mg Sb Mg Sb Mg Mg Sb Mg Sb Mg Mg Sb Mg Sb Mg Mg Sb Mg Sb Mg Mg Sb Mg Sb Mg Mg Sb Mg Sb Mg Mg Sb Mg Sb Mg Mg Sb Mg Sb Mg Mg Sb Mg Sb Mg Mg Sb Mg Sb Mg Mg Sb Mg Sb Mg Mg Sb Mg Sb Mg Mg Sb Mg Sb Mg Mg Sb Mg Sb Mg", "substrate_atoms": 98, "positions_from_the_learned_potential_A": [[-5.6, 7.87, 6.71], [0.12, 5.54, 8.45], [-6.84, 10.19, 8.44], [3.22, 7.86, 8.17], [0.21, 2.45, 8.25], [-6.75, 13.28, 8.24], [-8.53, 7.87, 9.76], [-5.03, 7.86, 10.16], [-6.88, 13.51, 11.75], [0.07, 2.22, 11.74], [-7.01, 7.86, 11.67], [-6.94, 10.44, 11.72], [0.01, 5.29, 11.73], [-5.22, 7.87, 13.44], [-8.7, 7.87, 13.44], [-0.0, 5.63, 15.18], [-6.96, 10.11, 15.18], [0.0, 0.0, 15.18], [0.0, 2.56, 15.18], [-6.96, 13.18, 15.18], [-8.7, 7.87, 16.92], [-5.22, 7.87, 16.92], [-6.96, 13.5, 18.66], [0.0, 2.24, 18.66], [-6.96, 7.87, 18.66], [-6.96, 10.43, 18.66], [0.0, 5.31, 18.66], [-5.22, 7.87, 20.4], [-8.7, 7.87, 20.4], [-0.0, 5.63, 22.14], [-6.96, 10.11, 22.14], [0.0, 0.0, 22.14], [0.0, 2.56, 22.14], [-6.96, 13.18, 22.14], [-8.7, 7.87, 23.88], [-5.22, 7.87, 23.88], [-6.91, 13.52, 25.4], [-0.0, 2.18, 25.54], [-6.97, 7.9, 25.68], [-7.07, 10.47, 25.61], [-0.07, 5.28, 25.62], [-4.99, 8.12, 27.18], [-8.65, 7.84, 27.56], [-0.18, 5.56, 28.87], [-7.02, 10.25, 28.81], [3.32, 7.78, 29.39], [0.03, 2.49, 29.12], [-6.56, 13.21, 29.63], [-5.76, 7.96, 30.27], [1.36, 7.87, 6.71], [-6.84, 5.54, 8.45], [0.12, 10.19, 8.44], [-3.74, 7.86, 8.17], [-3.27, 10.32, 8.25], [-3.27, 5.41, 8.24], [-1.57, 7.87, 9.76], [1.93, 7.86, 10.16], [-3.4, 5.64, 11.75], [-3.41, 10.09, 11.74], [-0.05, 7.86, 11.67], [0.02, 10.44, 11.72], [-6.95, 5.29, 11.73], [1.74, 7.87, 13.44], [-1.74, 7.87, 13.44], [-6.96, 5.63, 15.18], [0.0, 10.11, 15.18], [-3.48, 7.87, 15.18], [-3.48, 10.43, 15.18], [-3.48, 5.31, 15.18], [-1.74, 7.87, 16.92], [1.74, 7.87, 16.92], [-3.48, 5.63, 18.66], [-3.48, 10.11, 18.66], [0.0, 7.87, 18.66], [0.0, 10.43, 18.66], [-6.96, 5.31, 18.66], [1.74, 7.87, 20.4], [-1.74, 7.87, 20.4], [-6.96, 5.63, 22.14], [0.0, 10.11, 22.14], [-3.48, 7.87, 22.14], [-3.48, 10.43, 22.14], [-3.48, 5.31, 22.14], [-1.74, 7.87, 23.88], [1.74, 7.87, 23.88], [-3.48, 5.68, 25.52], [-3.38, 10.11, 25.39], [0.01, 7.83, 25.66], [0.06, 10.4, 25.62], [-6.92, 5.33, 25.63], [1.94, 7.66, 27.28], [-1.69, 7.9, 27.5], [-6.9, 5.52, 28.82], [0.06, 10.13, 28.82], [-3.59, 7.93, 29.27], [-3.15, 10.36, 29.51], [-3.56, 5.36, 28.94], [1.12, 7.75, 30.4], [1.69, 9.02, 54.73], [-2.56, 3.75, 54.28], [0.57, 4.03, 53.58], [0.08, 6.94, 53.69], [-0.74, 9.46, 52.76], [-2.35, 3.88, 51.45], [0.38, 3.87, 50.66], [0.01, 6.85, 50.53], [-0.45, 9.75, 50.0], [-1.21, 1.83, 49.25], [0.63, 4.11, 47.88], [-0.14, 6.68, 47.14], [-0.56, 9.63, 46.8], [-0.98, 2.09, 46.46], [-1.75, 4.66, 45.71], [0.1, 6.94, 44.34], [-0.67, 9.51, 43.6], [-1.09, 1.97, 43.26], [-1.51, 4.91, 42.91], [1.2, 4.86, 42.17], [-0.44, 9.76, 40.8], [-1.2, 1.84, 40.06], [-1.62, 4.79, 39.72], [1.43, 5.12, 39.37], [0.66, 7.69, 38.63], [-0.97, 2.1, 37.26], [-1.73, 4.73, 36.43], [1.3, 4.96, 35.85], [0.87, 7.95, 35.81], [-3.35, 2.71, 35.04], [-1.56, 5.06, 33.55], [1.18, 4.89, 32.85], [0.64, 7.81, 32.8], [-3.07, 2.91, 32.31], [-0.36, 2.79, 31.57], [-1.79, 11.65, 54.73], [-6.04, 6.37, 54.28], [-2.91, 6.65, 53.58], [-3.4, 9.56, 53.69], [-4.23, 12.08, 52.76], [-5.83, 6.5, 51.45], [-3.1, 6.49, 50.66], [-3.47, 9.47, 50.53], [-3.93, 12.37, 50.0], [-4.7, 4.46, 49.25], [-2.85, 6.73, 47.88], [-3.62, 9.31, 47.14], [-4.04, 12.25, 46.8], [-4.46, 4.71, 46.46], [-5.23, 7.28, 45.71], [-3.38, 9.56, 44.34], [-4.15, 12.13, 43.6], [-4.57, 4.59, 43.26], [-4.99, 7.54, 42.91], [-2.28, 7.49, 42.17], [-3.92, 12.39, 40.8], [-4.68, 4.47, 40.06], [-5.11, 7.41, 39.72], [-2.05, 7.74, 39.37], [-2.82, 10.31, 38.63], [-4.45, 4.72, 37.26], [-5.2, 7.29, 36.5], [-2.13, 7.65, 36.47], [-2.53, 10.47, 35.89], [-6.84, 5.18, 35.16], [-4.64, 7.53, 33.73], [-2.28, 7.51, 32.12], [-3.01, 10.31, 32.06], [-6.62, 5.26, 32.45], [-4.03, 5.34, 31.39], [-5.27, 14.27, 54.73], [-9.52, 8.99, 54.28], [-6.39, 9.28, 53.58], [-6.88, 12.18, 53.69], [2.74, 6.84, 52.76], [-9.31, 9.13, 51.45], [-6.58, 9.11, 50.66], [-6.95, 12.09, 50.53], [3.04, 7.13, 50.0], [-8.18, 7.08, 49.25], [-6.33, 9.36, 47.88], [-7.1, 11.93, 47.14], [2.92, 7.01, 46.8], [-7.94, 7.33, 46.46], [-8.71, 9.9, 45.71], [-6.86, 12.18, 44.34], [2.81, 6.89, 43.6], [-8.05, 7.21, 43.26], [-8.47, 10.16, 42.91], [-5.76, 10.11, 42.17], [3.04, 7.14, 40.8], [-8.16, 7.09, 40.06], [-8.59, 10.04, 39.72], [-5.53, 10.36, 39.37], [-6.3, 12.93, 38.63], [-7.93, 7.34, 37.26], [-8.73, 9.93, 36.55], [-5.59, 10.28, 36.08], [-6.06, 13.21, 35.9], [-10.3, 7.88, 35.1], [-8.43, 10.28, 33.75], [-5.72, 10.16, 33.19], [-6.3, 12.97, 32.18], [-9.9, 8.12, 32.31], [-7.19, 7.94, 32.2]], "relaxed_positions_A": [[-5.6, 7.87, 6.71], [0.12, 5.54, 8.45], [-6.84, 10.19, 8.44], [3.22, 7.86, 8.17], [0.21, 2.45, 8.25], [-6.75, 13.28, 8.24], [-8.53, 7.87, 9.76], [-5.03, 7.86, 10.16], [-6.88, 13.51, 11.75], [0.07, 2.22, 11.74], [-7.01, 7.86, 11.67], [-6.94, 10.44, 11.72], [0.01, 5.29, 11.73], [-5.22, 7.87, 13.44], [-8.7, 7.87, 13.44], [0.0, 5.63, 15.18], [-6.96, 10.11, 15.18], [0.0, 0.0, 15.18], [0.0, 2.56, 15.18], [-6.96, 13.18, 15.18], [-8.7, 7.87, 16.92], [-5.22, 7.87, 16.92], [-6.96, 13.5, 18.66], [0.0, 2.24, 18.66], [-6.96, 7.87, 18.66], [-6.96, 10.43, 18.66], [0.0, 5.31, 18.66], [-5.22, 7.87, 20.4], [-8.7, 7.87, 20.4], [0.0, 5.63, 22.14], [-6.96, 10.11, 22.14], [0.0, 0.0, 22.14], [0.0, 2.56, 22.14], [-6.96, 13.18, 22.14], [-8.7, 7.87, 23.88], [-5.22, 7.87, 23.88], [-6.91, 13.54, 25.47], [-0.0, 2.17, 25.58], [-6.97, 7.91, 25.69], [-7.05, 10.48, 25.6], [-0.06, 5.28, 25.61], [-5.04, 8.07, 27.18], [-8.67, 7.85, 27.53], [-0.19, 5.58, 28.91], [-7.03, 10.25, 28.84], [3.32, 7.8, 29.41], [0.04, 2.5, 29.07], [-6.57, 13.22, 29.55], [-5.75, 7.94, 30.25], [1.36, 7.87, 6.71], [-6.84, 5.54, 8.45], [0.12, 10.19, 8.44], [-3.74, 7.86, 8.17], [-3.27, 10.32, 8.25], [-3.27, 5.41, 8.24], [-1.57, 7.87, 9.76], [1.93, 7.86, 10.16], [-3.4, 5.64, 11.75], [-3.41, 10.09, 11.74], [-0.05, 7.86, 11.67], [0.02, 10.44, 11.72], [-6.95, 5.29, 11.73], [1.74, 7.87, 13.44], [-1.74, 7.87, 13.44], [-6.96, 5.63, 15.18], [0.0, 10.11, 15.18], [-3.48, 7.87, 15.18], [-3.48, 10.43, 15.18], [-3.48, 5.31, 15.18], [-1.74, 7.87, 16.92], [1.74, 7.87, 16.92], [-3.48, 5.63, 18.66], [-3.48, 10.11, 18.66], [0.0, 7.87, 18.66], [0.0, 10.43, 18.66], [-6.96, 5.31, 18.66], [1.74, 7.87, 20.4], [-1.74, 7.87, 20.4], [-6.96, 5.63, 22.14], [0.0, 10.11, 22.14], [-3.48, 7.87, 22.14], [-3.48, 10.43, 22.14], [-3.48, 5.31, 22.14], [-1.74, 7.87, 23.88], [1.74, 7.87, 23.88], [-3.48, 5.68, 25.55], [-3.39, 10.09, 25.44], [0.01, 7.82, 25.68], [0.04, 10.41, 25.6], [-6.93, 5.32, 25.6], [1.89, 7.69, 27.3], [-1.72, 7.9, 27.47], [-6.92, 5.53, 28.81], [0.05, 10.13, 28.83], [-3.59, 7.92, 29.26], [-3.16, 10.36, 29.44], [-3.56, 5.35, 28.91], [1.12, 7.77, 30.41], [1.71, 9.02, 54.75], [-2.54, 3.74, 54.3], [0.58, 4.03, 53.6], [0.1, 6.93, 53.71], [-0.73, 9.46, 52.79], [-2.34, 3.88, 51.47], [0.39, 3.86, 50.68], [0.03, 6.84, 50.55], [-0.43, 9.75, 50.02], [-1.2, 1.83, 49.27], [0.65, 4.11, 47.91], [-0.12, 6.68, 47.16], [-0.54, 9.63, 46.82], [-0.96, 2.08, 46.48], [-1.73, 4.66, 45.73], [0.11, 6.93, 44.36], [-0.65, 9.51, 43.62], [-1.08, 1.96, 43.28], [-1.5, 4.91, 42.93], [1.21, 4.86, 42.19], [-0.42, 9.76, 40.82], [-1.19, 1.84, 40.08], [-1.61, 4.79, 39.74], [1.45, 5.11, 39.39], [0.68, 7.68, 38.65], [-0.96, 2.09, 37.28], [-1.72, 4.71, 36.4], [1.32, 4.96, 35.9], [0.88, 7.95, 35.81], [-3.36, 2.71, 35.04], [-1.53, 5.05, 33.55], [1.2, 4.88, 32.78], [0.59, 7.81, 32.82], [-3.05, 2.92, 32.3], [-0.35, 2.79, 31.52], [-1.78, 11.64, 54.75], [-6.02, 6.37, 54.3], [-2.9, 6.65, 53.6], [-3.39, 9.55, 53.71], [-4.21, 12.08, 52.79], [-5.82, 6.5, 51.47], [-3.09, 6.49, 50.68], [-3.45, 9.47, 50.55], [-3.91, 12.37, 50.02], [-4.68, 4.45, 49.27], [-2.83, 6.73, 47.91], [-3.6, 9.3, 47.16], [-4.02, 12.25, 46.82], [-4.44, 4.71, 46.48], [-5.21, 7.28, 45.73], [-3.37, 9.56, 44.36], [-4.14, 12.13, 43.62], [-4.56, 4.58, 43.28], [-4.98, 7.53, 42.93], [-2.27, 7.48, 42.19], [-3.9, 12.38, 40.82], [-4.67, 4.46, 40.08], [-5.09, 7.41, 39.74], [-2.03, 7.74, 39.39], [-2.8, 10.31, 38.65], [-4.44, 4.72, 37.28], [-5.2, 7.26, 36.48], [-2.16, 7.63, 36.52], [-2.53, 10.45, 35.91], [-6.86, 5.14, 35.17], [-4.62, 7.56, 33.74], [-2.3, 7.48, 32.05], [-3.0, 10.32, 32.01], [-6.64, 5.26, 32.45], [-4.05, 5.31, 31.35], [-5.26, 14.26, 54.75], [-9.5, 8.99, 54.3], [-6.38, 9.27, 53.6], [-6.87, 12.18, 53.71], [2.75, 6.83, 52.79], [-9.3, 9.12, 51.47], [-6.57, 9.11, 50.68], [-6.93, 12.09, 50.55], [3.05, 7.12, 50.02], [-8.16, 7.07, 49.27], [-6.31, 9.35, 47.91], [-7.08, 11.92, 47.16], [2.94, 7.0, 46.82], [-7.93, 7.33, 46.48], [-8.69, 9.9, 45.73], [-6.85, 12.18, 44.36], [2.83, 6.88, 43.62], [-8.04, 7.21, 43.28], [-8.46, 10.15, 42.93], [-5.75, 10.1, 42.19], [3.06, 7.14, 40.82], [-8.15, 7.09, 40.08], [-8.57, 10.03, 39.74], [-5.51, 10.36, 39.39], [-6.28, 12.93, 38.65], [-7.92, 7.34, 37.28], [-8.72, 9.91, 36.53], [-5.6, 10.28, 36.1], [-6.07, 13.22, 35.91], [-10.3, 7.87, 35.07], [-8.4, 10.31, 33.78], [-5.7, 10.16, 33.17], [-6.29, 12.99, 32.13], [-9.85, 8.15, 32.27], [-7.15, 7.94, 32.2]], "largest_force_eV_per_A": 0.014}, "notes_on_the_results": {"warnings": ["Ba₂HfS₄'s bare levels, and so the dipole, are those of its partly filled plane, and may be far from a real surface's. So may the line-up, where the crystals hardly bond.", "In r²SCAN's narrower gaps the two crystals' bands overlap, so charge that passes between them may make the offsets too small."]}, "run_times": ["structure search with the learned potential PET-MAD and D3 (203 atoms): 301 s on 16 vCPUs (AMD EPYC).", "r²SCAN+rVV10 potentials and edges of a bulk crystal in our DFT code, 2 runs (5 to 7 atoms): 9 to 10 s each on 16 vCPUs (AMD EPYC).", "HSE06 band edges of a bulk crystal in our DFT code, 2 runs (5 to 7 atoms): 8 to 9 s each on 16 vCPUs (AMD EPYC).", "r²SCAN+rVV10 relaxation of a slab in our DFT code, 3 runs (98 to 203 atoms): 111 to 668 s each on 16 vCPUs (AMD EPYC, Intel Xeon).", "r²SCAN+rVV10 single point of a slab in our DFT code, 3 runs (98 to 203 atoms): 117 to 945 s each on 16 vCPUs (Intel Xeon)."]}